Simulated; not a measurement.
{"formula": "Ba8CaB6N12", "space_group": "Pm-3m", "property": "surface energy and band edges", "of": {"face": "(1 1 0)", "terminations": ["Ba4CaB2N4, with 4 N at 1.85 Å beneath it as cut", "4 N, with 2 Ba at 0.83 Å beneath it as cut"]}, "method": {"name": "r²SCAN on a slab", "program": "dft"}, "notes": ["The cut breaks 13.5 Ba–N (2.77 to 2.97 Å) and 2.3 Ca–N (2.60 Å) bonds per nm², for the two new faces together.", "The slab's two sides differ, so its energy and stress are their means, and any pair of numbers is in the order of the terminations.", "The slab is bare and stoichiometric. A learned potential (PET-OMat) chose its cut.", "The remaining notes are on the crystal's structure and ground state.", "The gap in r²SCAN is typically 20 to 30% too narrow, by our tests."], "caution": "Some of these results are doubtful; see the notes after them.", "structure": {"cell": {"a": 7.914}, "sites": [["Ba", "8g", 0.2613, 0.2613, 0.2613], ["Ca", "1a", 0, 0, 0], ["B", "3c", 0, 0.5, 0.5], ["B", "3d", 0.5, 0, 0], ["N", "6e", 0.3286, 0, 0], ["N", "6f", 0.1691, 0.5, 0.5]], "relaxed_in": "r²SCAN", "starting_structure": "a guess, made by putting other elements into another crystal's structure, and relaxing or resizing it with learned potentials", "slab": {"atoms": 81, "thickness_A": 16.8, "surface_cell": {"a": 7.91, "b": 11.19, "gamma": 90.0}}}, "values": {"mean_surface_energy_J_per_m2": null, "ionisation_energy_eV": null, "electron_affinity_eV": null}, "ground_state": {"method": "r²SCAN", "program": "dft", "energy_above_hull_meV_per_atom": 3, "magnetic_order": "none"}, "notes_on_the_results": {"notes": ["Those differ slightly, which adds to the error of any difference between the runs, and can by itself fail a check.", "As cut, the slab has an electric field inside, from a polar cut or from charge that passes between its sides, and it wasn't relaxed. Another termination of this face needn't have one. Such a field tilts a slab's levels, and makes its energy depend on its thickness. So its figures are unreliable, and none is given as a value."], "on_the_method": {"known_error": "None applies, since it gives no value."}}, "run_times": {"this_property": ["The learned potential PET-OMat, first guess at the structure, which DFT may not use (27 atoms): 10 s on 4 vCPUs (AMD EPYC).", "The learned potential PET-OMat, screening and relaxations of candidate slabs, 7 runs: from 1.9 min (at most 128 atoms, 1 face) to 11 min (at most 128 atoms, 6 faces) on 16 vCPUs, summing to 33 min.", "r²SCAN single point, 22 runs: from 22 s (27 atoms, 441 k-points) to 15 min (162 atoms, 25 k-points, cell with vacuum) on 16 vCPUs (Intel Xeon), summing to 1.7 h.", "r²SCAN single point, 6 runs (27 atoms): from 18 s (24 k-points) to 32 s (32 k-points) on 4 vCPUs (Intel Xeon), summing to 2.6 min.", "r²SCAN single point, 2 runs (81 atoms, cell with vacuum): 2.2 min (9 k-points) and 8.4 min (49 k-points) on 16 vCPUs (Intel Xeon).", "r²SCAN single point with band energies (27 atoms, 3×3×3 k-mesh, bands at 1 k-point): 17 s on 4 vCPUs (Intel Xeon).", "HSE06 single point (27 atoms, 3×3×3 k-mesh): 13 s on 16 vCPUs (Intel Xeon).", "Together these used 39 vCPU-hours.", "These runs were for 9 cuts of its faces together."]}}